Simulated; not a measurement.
{"material": "Amm2 BaTiO₃(100) on P4/nmm LaOF(001)", "family": "junctions of semiconductors and insulators", "design": {"substrate": "LaOF", "film": "BaTiO3 Amm2", "fit": 1}, "method": "One abrupt interface between two stoichiometric slabs in vacuum, at 0 K, with the film strained to the substrate. Indices are on the axes of each space group's standard setting. Each crystal was relaxed beforehand in r²SCAN+rVV10 in VASP. The learned potential PET-MAD ranked its faces and endings, and with D3 chose the arrangement, and but for magnetic metals and some other magnets set the film's thinning and inner displacements and each slab's far face, which DFT holds as they are. r²SCAN+rVV10 in our DFT code (PAW, 480 eV, dipole correction) relaxed up to 6 Å on each side of the interface, and the same atoms of each slab alone, for up to three pairs of endings. The values are those of the pair with the highest work of separation less the cost of its two cuts, which is the potential's less what the bare slabs gain in DFT. Band edges are those of the unstrained bulk crystals in HSE06, plus any spin–orbit shift from r²SCAN in VASP, lined up by the atoms' potentials in each slab's middle, and followed to the interface along any field there.", "check_against_measurements": {"summary": "The valence offsets were compared with published measurements on 103 pairs, whatever face was measured, and the conduction offsets on 40, many of them derived from measured gaps. They were 0.91 and 0.93 eV off (root mean square). Half of the valence offsets were within 0.38 eV, but 19 missed by over 1 eV, and the worst by 3.9 eV. Sorted afterwards, those with a face that is said to be made neutral by a partly filled plane, or with a warning of a field, did no better than predicting no change, and those with a gap of over 6 eV were about 1.2 eV off. The work and the dipole are unchecked. About a fifth of the library was added after this comparison: most of its magnets, ordered alloys and semimetals, every crystal of over 24 atoms, and those with Pr, Nd or a noble gas.", "properties": {"valence offset": {"bar": "missed, with a mean error in a change of 0.92 eV, against a bar of 0.35 and 1.76 for predicting no change", "least_change_taken_as_resolved": "0.95 eV"}, "conduction offset": {"bar": "missed, with a mean error in a change of 0.70 eV, against a bar of 0.35 and 1.42 for predicting no change", "least_change_taken_as_resolved": "0.95 eV"}}}, "warnings": ["Nothing tests how far the two crystals would react in time, or whether this interface could be grown. Other faces, endings or oxygen contents can give very different values."], "caution": "Some of these results are doubtful; see the notes after them.", "substrate": {"formula": "LaOF", "space_group": "P4/nmm", "lattice_lengths_A": [4.059, 4.059, 5.797], "face": "(001)", "cells_in_the_ending": 1, "outer_planes_before_relaxing": "F, La at 1.6 Å, O₂ at 2.9 Å (the cut goes through a plane of F₂, and leaves it partly filled, with F)", "on_the_relaxed_bare_face": "each element's outermost atom lies at a depth of 0.0 Å for F, 1.3 Å for La and 2.5 Å for O", "hse06_gap_eV": 6.39, "r2scan_rvv10_gap_without_spin_orbit_coupling_eV": 5.02, "spin_orbit_coupling_included": true, "bare_ionisation_energy_eV": 7.66, "bare_electron_affinity_eV": 1.27}, "film": {"formula": "BaTiO3", "space_group": "Amm2", "lattice_lengths_A": [3.972, 5.668, 5.683], "face": "(100)", "cells_in_the_ending": 1, "outer_planes_before_relaxing": "TiO₂, BaO at 2.0 Å", "on_the_relaxed_bare_face": "each element's outermost atom lies at a depth of 0.0 Å for O, 0.1 Å for Ti and 1.9 Å for Ba", "note": "The lattice lengths are the unstrained crystal's, and the bare levels the strained film's.", "hse06_gap_eV": 3.52, "r2scan_rvv10_gap_without_spin_orbit_coupling_eV": 2.44, "spin_orbit_coupling_included": true, "bare_ionisation_energy_eV": 7.46, "bare_electron_affinity_eV": 3.94}, "fit": "1 cell of BaTiO₃(100) on 1 of LaOF(001), with [01-1] along [100], in 16.5 Å² and 49 atoms; the film is strained by +1.3% and +1.0% in the plane and −0.5% along its normal", "values": {"valence_offset_eV": -0.88, "conduction_offset_eV": -3.76, "work_of_separation_J_per_m2": 2.05, "shortest_distance_across_A": 1.91, "interface_dipole_eV": -1.08, "alignment": "staggered (type II), with the lower conduction edge in BaTiO₃ and the higher valence edge in LaOF"}, "standard_errors": {}, "definitions": {"valence_offset_eV": "The film's valence edge less the substrate's.", "conduction_offset_eV": "The film's conduction edge less the substrate's.", "work_of_separation_J_per_m2": "The energy to part the interface into two relaxed slabs, with the film still strained.", "shortest_distance_across_A": "The shortest distance between an atom of the substrate and one of the film.", "interface_dipole_eV": "How far joining raises the film's levels against the substrate's, from where a common vacuum level puts them."}, "search": ["the learned potential PET-MAD, with D3's dispersion, relaxed 32 placings of 2 pairs of endings, and has a work of separation of 2.16 J/m² for this one", "LaOF ends, before relaxing and in one cell of its face, in F, La at 1.6 Å, O₂ at 2.9 Å (the cut goes through a plane of F₂, and leaves it partly filled, with F)", "BaTiO₃ ends, before relaxing and in one cell of its face, in TiO₂, BaO at 2.0 Å"], "other_endings": ["in the same DFT with BaTiO₃ ending in BaO, TiO₂ at 2.0 Å, which ranks 1.17 J/m² behind: valence offset +0.66 eV, conduction offset −2.22 eV, dipole −3.00 eV and work of separation 0.88 J/m², with a bare ionisation energy of 4.00 eV for BaTiO₃ and Ba–F nearest across (its joined cell's furthest atom, of F, moved 1.96 Å; less sure, for a rearranged joined cell)"], "bonding": "shortest distance across 1.91 Å (Ti–F, the film's atom first); contacts within 1.17 times their covalent radii and 0.7 Å of both atoms' shortest: Ti–F 6.1 per nm² at 1.91 Å, O–La 24.3 per nm² at 3.14–3.18 Å", "structure": {"cell_A": [[4.059, 0.0, 0.0], [0.0, 4.059, 0.0], [0.0, 0.0, 56.0]], "symbols": "F La O O La F F La O O La F F La O O La F F La O O La F Ba O Ti O O Ba O Ti O O Ba O Ti O O Ba O Ti O O Ba O Ti O O", "substrate_atoms": 24, "positions_from_the_learned_potential_A": [[0.03, 4.06, 7.29], [4.06, 2.02, 8.65], [4.06, 0.0, 10.05], [2.03, 2.03, 9.81], [2.02, 4.06, 11.18], [0.0, 0.0, 12.85], [2.03, 2.03, 12.85], [0.0, 2.03, 14.49], [0.0, 0.0, 15.74], [2.03, 2.03, 15.74], [2.03, 0.0, 17.0], [0.0, 0.0, 18.64], [2.03, 2.03, 18.64], [0.0, 2.03, 20.29], [0.0, 0.0, 21.54], [2.03, 2.03, 21.54], [2.03, 0.0, 22.8], [0.0, 0.0, 24.44], [2.03, 2.03, 24.44], [4.06, 2.04, 26.12], [4.05, 4.06, 27.34], [2.04, 2.04, 27.34], [2.0, 0.04, 28.59], [0.08, 1.94, 29.16], [1.94, 0.09, 48.65], [4.06, 2.03, 48.71], [3.93, 2.15, 46.83], [2.04, 2.06, 46.81], [4.02, 4.04, 46.81], [1.95, 0.08, 44.79], [4.05, 2.03, 44.8], [3.92, 2.18, 42.84], [2.06, 2.03, 42.84], [4.01, 4.02, 42.84], [1.95, 0.08, 40.86], [4.06, 2.03, 40.86], [3.92, 2.18, 38.89], [2.06, 2.03, 38.89], [4.01, 4.02, 38.89], [1.95, 0.08, 36.91], [4.06, 2.03, 36.91], [3.92, 2.17, 34.98], [2.08, 2.05, 34.94], [4.04, 4.02, 34.94], [1.95, 0.07, 32.94], [0.01, 2.02, 32.97], [3.92, 2.17, 31.07], [2.1, 2.02, 30.96], [0.01, 3.99, 30.96]], "relaxed_positions_A": [[0.03, 4.06, 7.29], [4.06, 2.02, 8.65], [4.06, 0.0, 10.05], [2.03, 2.03, 9.81], [2.02, 4.06, 11.18], [0.0, 0.0, 12.85], [2.03, 2.03, 12.85], [0.0, 2.03, 14.49], [0.0, 0.0, 15.74], [2.03, 2.03, 15.74], [2.03, 0.0, 17.0], [0.0, 0.0, 18.64], [2.03, 2.03, 18.64], [0.0, 2.03, 20.29], [0.0, 0.0, 21.54], [2.03, 2.03, 21.54], [2.03, 0.0, 22.8], [0.0, 0.0, 24.44], [2.03, 2.03, 24.44], [4.06, 2.03, 26.09], [4.05, 4.06, 27.33], [2.03, 2.04, 27.33], [2.0, 0.03, 28.57], [0.08, 1.95, 29.19], [1.95, 0.08, 48.67], [4.06, 2.02, 48.73], [3.94, 2.14, 46.85], [2.05, 2.05, 46.83], [4.03, 4.04, 46.83], [1.96, 0.07, 44.81], [4.06, 2.02, 44.82], [3.93, 2.17, 42.86], [2.07, 2.02, 42.86], [4.02, 4.01, 42.86], [1.96, 0.07, 40.89], [4.06, 2.03, 40.89], [3.93, 2.17, 38.91], [2.07, 2.02, 38.91], [4.02, 4.01, 38.91], [1.96, 0.07, 36.93], [4.06, 2.03, 36.93], [3.92, 2.16, 34.97], [2.07, 2.04, 34.96], [4.04, 4.01, 34.96], [1.95, 0.07, 32.95], [0.01, 2.02, 33.0], [3.92, 2.17, 31.08], [2.09, 2.03, 30.99], [-0.0, 3.99, 30.99]], "largest_force_eV_per_A": 0.026}, "notes_on_the_results": {"warnings": ["LaOF's bare levels, and so the dipole, are those of its partly filled plane, and may be far from a real surface's. So may the line-up, where the crystals hardly bond.", "In the slab of BaTiO₃, the elements' potentials have shifted from the bulk's by amounts that differ by 0.25 eV, and their mean places its edges.", "The joined cell has rearranged, moving an atom of F in LaOF by 2.4 Å, and another search could end elsewhere."]}, "run_times": ["structure search with the learned potential PET-MAD and D3 (49 atoms): 152 s on 16 vCPUs (AMD EPYC).", "r²SCAN+rVV10 potentials and edges of a bulk crystal in our DFT code, 2 runs (5 to 6 atoms): 4 to 17 s each on 16 vCPUs (AMD EPYC, Intel Xeon).", "HSE06 band edges of a bulk crystal in our DFT code, 2 runs (5 to 6 atoms): 8 to 19 s each on 16 vCPUs (AMD EPYC, Intel Xeon).", "r²SCAN+rVV10 relaxation of a slab in our DFT code, 5 runs (24 to 49 atoms): 23 to 109 s each on 16 vCPUs (AMD EPYC, Intel Xeon).", "r²SCAN+rVV10 single point of a slab in our DFT code, 5 runs (24 to 49 atoms): 14 to 55 s each on 16 vCPUs (AMD EPYC)."]}